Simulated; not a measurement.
{"formula": "Fr2PdC2", "space_group": "P-3m1", "property": "Bader charges", "method": {"name": "r²SCAN, with Bader's analysis of the density", "program": "our DFT code", "known_error": "In our tests on over 100 crystals, our DFT code's and VASP's mean charges of an element differed by 0.01 e in the median, and by about 0.3 e at most, in perchlorates, where our DFT code's match a calculation with all the electrons."}, "notes": ["A Bader charge is not an oxidation state: in a salt it's usually smaller, and in an alloy it also counts how the atoms share the space.", "Our own script averages the atoms' charges, and gives any maximum of the density on a bond between two like atoms of a non-metal or metalloid to those atoms.", "The values leave out spin–orbit coupling.", "The remaining notes are on the crystal's structure and ground state.", "Nearly all the compounds of Fr from which the hull is built are copies of like elements' compounds, so a missing competing phase is likelier than usual.", "In an intermetallic compound, boride, carbide or silicide of a transition metal, the gap in r²SCAN can be too wide as well as too narrow."], "structure": {"cell": {"a": 5.806, "c": 5.283}, "sites": [["Fr", "2d", "1/3", "2/3", 0.2685], ["Pd", "1a", 0, 0, 0], ["C", "2c", 0, 0, 0.3805]], "relaxed_in": "r²SCAN", "starting_structure": "a guess, made by putting other elements into another crystal's structure, with its cell estimated from like compounds, by learned potentials and a fit to DFT's volumes"}, "values": {"mean_charges_e": {"Fr": 0.76, "Pd": -0.26, "C": -0.63}, "mean_basin_volumes_Å3": {"Fr": 44.2, "Pd": 30.6, "C": 17.3}}, "ground_state": {"method": "r²SCAN", "program": "our DFT code", "energy_above_hull_meV_per_atom": 45, "magnetic_order": "none"}, "run_times": {"this_property": ["Our DFT code, r²SCAN single point with Bader charges (5 atoms, 336 k-points): 21 s on 4 vCPUs (Intel Xeon)."]}}